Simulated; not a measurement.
{"title": "Ordered monolayers of R–SH (R = butyl) on bare Al(111)", "method": "Plane-wave PAW DFT in VASP 6.6.1, at 0 K with no vibrations. rev-vdW-DF2 relaxed the structures, and r²SCAN+rVV10, optB88-vdW and BEEF-vdW are single points on those. The three vdW-DFs use VASP's recommended PAW datasets at 500 eV, and r²SCAN+rVV10 harder ones at 600 eV. The single points have real-space projectors, a dipole correction and on a metal a finer mesh of k-points than the relaxations. Smearing is Gaussian, of 0.15 eV on a metal and otherwise 0.03, and energies are extrapolated to none. At each density, rigid molecules with extended chains were packed from random starts, the learned potential PET-MAD-S with D3 relaxed and varied the best of those, and DFT relaxed the lowest few. The free molecule is the lowest of up to four conformers, with its chain extended.", "known_errors": "This kind of calculation missed our marks against measured monolayers, each of which was compared at its measured density, or else at the one with the lowest energy per molecule. For 33 layers the change of work function was off by 0.5 to 0.6 eV (69 to 87%, by the functional), mostly too negative, which is about as poor as guessing one value. Only 8 of those were measured from a clean face, and there rev-vdW-DF2 was off by 0.4 eV (56%). The tilts of 22 were off by 23° (109%), mostly too large. The thicknesses of 13 were off by 18%, and the densities of 18 by 19%, both mostly too small. The energies are unchecked. A second, harder search of 55 random layers found a packing over 0.1 eV lower for 3 of them, by up to 0.3 eV (16%). It moved their changes of work function, which depend strongly on the packing, by about 0.14 eV (12%) on average, and by up to 1.6 eV. Finer k-points moved 16 layers' energies by at most 0.02 eV (0.3% on average). The layer is a perfect crystal with at most three molecules in its cell, on a flat face. So small a cell can space the heads unevenly, which overstates a layer's crowding. A real layer has disordered chains, domains and pinholes, and may rebuild the face, as thiolates do on Cu, Ag and Au by binding adatoms. The search started from the stated form of the head, with acidic protons free to move, so another form may be lower. No barrier to forming the layer, or to its falling apart, was calculated. The energies leave out the entropy that a gas loses on binding, and any solvent, so they don't by themselves say which density forms. ", "face": {"name": "bare Al(111)", "made": "The slab was cut from the bulk crystal, with 4 atomic layers. The lowest 2 are held at the bulk's places. It keeps the lattice constants of r²SCAN+rVV10, and was relaxed again in each layer's own cell.", "known_error": "This slab is thin: in single points with six more planes, three layers bound 0.05 to 0.14 eV (3 to 4%) more weakly, and their changes of work function were up to 0.1 eV (8%) more negative."}, "molecule": {"formula": "C₄H₁₀S", "smiles": "SCCCC", "R": "butyl"}, "equation": "R–SH → RS* + ½ H₂", "notation": "* marks what is on the face, and a negative energy is downhill from the clean face and the gas. A tilt is from the face's normal, and the thickness runs from the clean face's highest atom to each molecule's highest, both other than H, and is averaged over the cell's molecules. The change of work function is that of the vacuum level over the face, against that under the slab.", "layers": [{"molecules_per_nm²": 4.84, "area_per_molecule_Å²": 20.7, "molecules_in_the_cell": 1, "k_points": "10×10", "energy_of_the_equation_per_molecule_eV": {"rev-vdW-DF2": -1.42, "r²SCAN+rVV10": -1.37, "optB88-vdW": -1.57, "BEEF-vdW": -1.16}, "energy_per_area_in_rev-vdW-DF2_eV_per_nm²": -6.9, "change_of_work_function_eV": {"rev-vdW-DF2": -0.97, "r²SCAN+rVV10": -1.05, "optB88-vdW": -0.91, "BEEF-vdW": -0.89}, "work_function_of_the_clean_slab_eV": {"rev-vdW-DF2": 4.29, "r²SCAN+rVV10": 4.2, "optB88-vdW": 4.26, "BEEF-vdW": 4.32}, "tilt_of_each_tail_degrees": [35], "thickness_Å": 6.4, "gauche_bonds_within_the_cell's_tails": 0, "each_molecule's_bonds_to_the_face_Å": ["S–Al 2.43, S–Al 2.46"], "packings_relaxed_with_the_potential": 50, "DFT's_other_packings_above_it_eV_per_molecule": [0.02, 0.09]}, {"molecules_per_nm²": 4.15, "area_per_molecule_Å²": 24.1, "molecules_in_the_cell": 2, "k_points": "4×9", "energy_of_the_equation_per_molecule_eV": {"rev-vdW-DF2": -1.48, "r²SCAN+rVV10": -1.4, "optB88-vdW": -1.63, "BEEF-vdW": -1.25}, "energy_per_area_in_rev-vdW-DF2_eV_per_nm²": -6.1, "change_of_work_function_eV": {"rev-vdW-DF2": -0.84, "r²SCAN+rVV10": -0.93, "optB88-vdW": -0.79, "BEEF-vdW": -0.77}, "work_function_of_the_clean_slab_eV": {"rev-vdW-DF2": 4.23, "r²SCAN+rVV10": 4.15, "optB88-vdW": 4.21, "BEEF-vdW": 4.27}, "tilt_of_each_tail_degrees": [41, 44], "thickness_Å": 6.1, "gauche_bonds_within_the_cell's_tails": 0, "each_molecule's_bonds_to_the_face_Å": ["S–Al 2.44, S–Al 2.47", "S–Al 2.45, S–Al 2.46"], "packings_relaxed_with_the_potential": 77, "DFT's_other_packings_above_it_eV_per_molecule": [0.13]}, {"molecules_per_nm²": 3.63, "area_per_molecule_Å²": 27.6, "molecules_in_the_cell": 1, "k_points": "8×8", "energy_of_the_equation_per_molecule_eV": {"rev-vdW-DF2": -1.51, "r²SCAN+rVV10": -1.48, "optB88-vdW": -1.64, "BEEF-vdW": -1.29}, "energy_per_area_in_rev-vdW-DF2_eV_per_nm²": -5.5, "change_of_work_function_eV": {"rev-vdW-DF2": -0.85, "r²SCAN+rVV10": -0.92, "optB88-vdW": -0.8, "BEEF-vdW": -0.78}, "work_function_of_the_clean_slab_eV": {"rev-vdW-DF2": 4.25, "r²SCAN+rVV10": 4.17, "optB88-vdW": 4.23, "BEEF-vdW": 4.29}, "tilt_of_each_tail_degrees": [53], "thickness_Å": 5.5, "gauche_bonds_within_the_cell's_tails": 0, "each_molecule's_bonds_to_the_face_Å": ["S–Al 2.44, S–Al 2.45"], "packings_relaxed_with_the_potential": 56, "DFT's_other_packings_above_it_eV_per_molecule": [0.04, 0.11]}], "between_the_densities": {"molecules_per_nm²_with_the_lowest_energy_per_molecule": {"rev-vdW-DF2": 3.63, "r²SCAN+rVV10": 3.63, "optB88-vdW": 3.63, "BEEF-vdW": 3.63}, "one_density_is_within_0.05_eV_of_the_lowest_in_every_method": true, "energy_of_each_added_molecule_eV": {"from 3.63 to 4.15 per nm²": {"rev-vdW-DF2": -1.3, "r²SCAN+rVV10": -0.9, "optB88-vdW": -1.5, "BEEF-vdW": -0.9}, "from 4.15 to 4.84 per nm²": {"rev-vdW-DF2": -1.1, "r²SCAN+rVV10": -1.2, "optB88-vdW": -1.3, "BEEF-vdW": -0.7}}, "note": "An added molecule's energy is a small difference between two layers, which magnifies their errors several times."}, "structure_of_one_layer": {"molecules_per_nm²": 4.84, "cell_Å": [[-4.23, -2.442, 0.0], [0.0, -4.885, 0.0], [0.0, 0.0, 30.0]], "atoms_Å": ["Al -2.82 -3.26 1.00 held", "Al -1.41 -4.07 3.30 held", "Al -0.03 0.01 5.68", "Al -2.92 -3.32 7.92", "Al -1.41 -0.81 1.00 held", "Al 0.00 -1.63 3.30 held", "Al -2.83 -4.92 5.68", "Al -1.54 -0.85 8.27", "Al 0.00 -3.26 1.00 held", "Al -2.82 -1.63 3.30 held", "Al -1.38 -2.43 5.86", "Al -0.10 -3.35 8.27", "S -0.59 -1.94 10.23", "C -1.87 -2.51 11.42", "C -1.31 -3.52 12.41", "C -2.32 -3.86 13.51", "C -1.76 -4.83 14.55", "H -2.72 -2.93 10.86", "H -2.23 -1.60 11.94", "H -1.02 -4.44 11.87", "H -0.39 -3.13 12.88", "H -2.65 -2.93 14.01", "H -3.23 -4.29 13.04", "H -1.39 -5.75 14.08", "H -2.51 -5.11 15.30", "H -0.91 -4.37 15.09"]}, "run_times": ["rev-vdW-DF2 relaxation of a molecule in VASP, with the learned potential PET-MAD-S choosing the steps, 2 runs (15 atoms): 190 to 277 s each on 32 vCPUs (AMD EPYC).", "single points of a molecule in VASP, in rev-vdW-DF2, optB88-vdW, BEEF-vdW (15 atoms): 207 s on 32 vCPUs (Intel Xeon).", "single points of a molecule in VASP, in r²SCAN+rVV10 (15 atoms): 176 s on 32 vCPUs (Intel Xeon).", "rev-vdW-DF2 relaxation of a molecule in VASP, with the learned potential PET-MAD-S choosing the steps (2 atoms): 160 s on 8 vCPUs (AMD EPYC).", "single points of a molecule in VASP, in rev-vdW-DF2, optB88-vdW, BEEF-vdW (2 atoms): 206 s on 8 vCPUs (AMD EPYC).", "single points of a molecule in VASP, in r²SCAN+rVV10 (2 atoms): 183 s on 8 vCPUs (AMD EPYC).", "search over packings with the learned potential PET-MAD-S and D3, 2 runs (26 to 30 atoms): 79 to 127 s each on 16 vCPUs (AMD EPYC, Intel Xeon).", "rev-vdW-DF2 relaxation in VASP, with the learned potential PET-MAD-S choosing the steps, 14 runs (12 to 30 atoms): 250 to 765 s each on 16 vCPUs (AMD EPYC).", "single points in VASP, in rev-vdW-DF2, optB88-vdW, BEEF-vdW, 7 runs (12 to 30 atoms): 315 to 1,123 s each on 16 vCPUs (AMD EPYC, Intel Xeon).", "single points in VASP, in r²SCAN+rVV10, 6 runs (12 to 56 atoms): 421 to 2,120 s each on 32 vCPUs (AMD EPYC).", "single points in VASP, in rev-vdW-DF2, with spin, 2 runs (26 to 30 atoms): 312 to 478 s each on 16 vCPUs (AMD EPYC).", "search over packings with the learned potential PET-MAD-S and D3 (56 atoms): 244 s on 32 vCPUs (Intel Xeon).", "rev-vdW-DF2 relaxation in VASP, with the learned potential PET-MAD-S choosing the steps, 3 runs (56 atoms): 1,001 to 2,615 s each on 32 vCPUs (AMD EPYC, Intel Xeon).", "single points in VASP, in rev-vdW-DF2, optB88-vdW, BEEF-vdW (56 atoms): 884 s on 32 vCPUs (AMD EPYC).", "single points in VASP, in rev-vdW-DF2, with spin (56 atoms): 459 s on 32 vCPUs (AMD EPYC)."]}